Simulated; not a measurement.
{"reaction": "Ir(EtCp)(CO)2 + HCl → IrCl(CO)2 + EtCpH", "what": "Protolysis in the gas: the Cl of HCl takes the place of EtCp on Ir, and that leaves with its H.", "abbreviations": {"EtCpH": "1-ethylcyclopentadiene, C7H10", "EtCp": "ethylcyclopentadienyl, C7H9"}, "about": "One reaction of two uncharged molecules in the gas. The first is a precursor for atomic layer or chemical vapour deposition, a fragment of one or the product of its earlier exchanges, and the other a co-reactant, etchant, by-product or radical that it may meet. Such reactions run where doses overlap, and are only analogues of those on a surface. The reaction was listed by rule, so the same pair may react faster in another way, and its molecules may never have been made. Each is taken as a monomer, though some, such as BH3 and many of Al's, dimerise. Formulas show which atoms are joined, and no multiple bonds.", "method": {"program": "PySCF 2.15.1, in Gaussian basis sets with density fitting. Elements beyond Kr have scalar-relativistic core potentials, and lighter ones no relativity.", "search": "The learned potential OrbMol-v2 searched each molecule's shapes, conformers and spins. It sought the path from random guesses with the bonds half made, and by drawing the free molecules together, and followed each saddle down on both sides. Isomers of one complex are taken to interconvert freely.", "structures": "The lowest few forms of each molecule and the lowest path's saddles were relaxed in ωB97X-D3(BJ), in def2-TZVP with def2-SVP on C and H. So were that path's intermediates, and the reactants' complex and the deepest one where the potential binds them by over 34 kJ/mol, in one whole spin. That functional also gave the harmonic vibrations (by finite differences), the dipoles, the Mayer bond orders and the Hirshfeld charges, whose free atoms are spherical, spin-restricted Hartree–Fock ones.", "energies": "Single points on those structures in def2-TZVPD, with no counterpoise correction. ωB97M-V is the main method, and each molecule has the spin that is lowest in it. Open shells are unrestricted, and so is a singlet saddle, pair's complex or molecule with a partly filled d shell, where ωB97X-D3(BJ) finds that lower. Those states were tested for stability only in that functional, from which the others start. The d⁰ molecules of Cr, Ru and Os were tested too, unless a doubt says otherwise, but are taken as open shells only where all four functionals prefer that by 8 kJ/mol or more, since exact exchange favours it. Other singlet molecules are restricted and untested. r²SCAN has no exact exchange, and usually puts barriers too low. Spin–orbit coupling is left out, but for the levels of free O, OH and halogen atoms, which are from separate first-order PBE0 runs in our DFT code.", "thermal_terms": "Ideal gases at 1 bar, of rigid rotors with unscaled harmonic vibrations, each in one conformer. The entropy of modes under about 100 cm⁻¹ is damped by Grimme's formula. All the methods share these terms.", "rates": "Transition-state theory from the free reactants over each saddle, with Eckart's tunnelling. That is in series with their meeting, as hard spheres 5 Å across, and with the products' parting, by detailed balance with such a meeting (or for a single product, with its falling apart at kT/h). They're forward rates, in the limit of high pressure, with any complex in a steady state. An error of 10 kJ/mol changes one eightfold at 300 °C. The shared entropies' error can be tenfold too, and isn't in the spread."}, "known_errors": ["Against measurements on small molecules, ωB97M-V missed three of our five marks. Its reaction enthalpies are off by 7 kJ/mol on average (8%) in 27 cases with no transition metal, which passed, and by 20 (24%) in 14 with one, which missed. Its 16 rates of abstraction are off threefold on average, which passed. Its 12 other rates are off twentyfold, and their changes between like cases by 106%, which missed. The worst are its only two of transition metals: Ti(NMe2)4 with NH3 is ten million times too slow, for no known reason, and Fe(CO)4 with H2, which changes spin, 20,000 times too fast. Its 20 activation energies are off by 7 kJ/mol (42%), which missed. In that order CCSD(T), which lacks that Ti case, is off by 6%, 16%, elevenfold, eightfold and 21%. Four more cases have no calculated rate. Nearly all the rates are of silanes and germanes, and none is of Mo, W, Ru, Rh or Ir, nor of an exchange between centres, a silylation, an addition to an oxo or a transfer of O.", "In 47 random cases with a rate, most of them small, a separate search from other random starts gave one over ten times higher in 1 (2%), by 300,000 times, and over ten times lower in 2.", "DFT refines only the potential's lowest saddle for a stage, unless that fails. "], "molecules": {"Ir(EtCp)(CO)2": {"spin": "singlet", "reacting_bonds": ["Ir–C 2.23 Å, order 0.39; summed over that group's 5 donor atoms, 1.79"], "charges_e": ["Ir +0.04"], "dipole_D": 3.84, "symmetry_number": 1}, "HCl": {"spin": "singlet", "reacting_bonds": ["H–Cl 1.28 Å, order 0.99"], "dipole_D": 1.26, "symmetry_number": 1}, "IrCl(CO)2": {"spin": "singlet", "reacting_bonds": ["Ir–Cl 2.23 Å, order 0.98"], "charges_e": ["Ir +0.11"], "dipole_D": 1.59, "symmetry_number": 2}, "EtCpH": {"spin": "singlet", "reacting_bonds": ["H–C 1.11 Å, order 0.92"], "dipole_D": 0.76, "symmetry_number": 1}}, "reaction_enthalpy_at_298_K_kJ_mol": {"ωB97M-V": 107.4, "PW6B95-D3(BJ)": 101.2, "PBE0-D3(BJ)": 98.6, "r²SCAN-D4": 85.2, "range": "22.2 kJ/mol, 23% of their mean size", "signs": "agree"}, "of_which_zero_point_kJ_mol": 7.7, "reaction_entropy_at_298_K_J_mol_K": 46.3, "ωB97M-V_reaction_free_energy_at_1_bar_kJ_mol": {"100 °C": 89.9, "200 °C": 85.1, "300 °C": 80.5, "400 °C": 76.0}, "paths": [{"whole_spin": "singlet", "tries": 176, "path": "The lowest found. A lower one may exist.", "stages": [{"saddle_between": "the reactants' complex and the products' complex, by descents in DFT", "imaginary_mode_cm-1": "1035i", "enthalpy_over_the_free_reactants_at_298_K_kJ_mol": {"ωB97M-V": 122.5, "PW6B95-D3(BJ)": 114.3, "PBE0-D3(BJ)": 106.7, "r²SCAN-D4": 96.3, "range": "26.2 kJ/mol, 24% of their mean size", "signs": "agree"}, "of_which_zero_point_kJ_mol": -2.1, "entropy_at_298_K_J_mol_K": -147.2, "parting": ["Ir–C 2.23 Å, order 0.42; summed over that group's 5 donor atoms, 1.70", "H–Cl 1.76 Å, order 0.39"], "forming": ["Ir–Cl 3.27 Å, order 0.20", "H–C 1.28 Å, order 0.57"], "charge_on_the_first_reactants_atoms_e": 0.42, "structure_Å": "Ir 0.00 0.00 0.00; C -1.36 3.65 -0.97; H -1.70 4.12 -0.04; H -1.51 4.37 -1.79; H -0.27 3.47 -0.89; C -2.11 2.35 -1.26; H -3.19 2.55 -1.35; H -1.80 1.92 -2.23; C -1.94 1.28 -0.23; C -1.40 1.41 1.07; H -1.02 2.33 1.51; C -1.42 0.11 1.71; H -1.09 -0.10 2.72; C -1.93 -0.81 0.77; H -2.08 -1.88 0.97; C -2.38 -0.12 -0.46; H -3.39 -0.31 -0.86; C 1.31 0.97 -0.96; O 2.08 1.60 -1.53; C 1.21 -1.41 0.24; O 1.94 -2.27 0.42; Cl -0.96 -0.55 -3.08; H -1.76 -0.46 -1.52"}], "lowest_complexes_found": [{"what": "the products' complex", "enthalpy_over_the_free_reactants_at_298_K_kJ_mol": {"ωB97M-V": -27.4, "PW6B95-D3(BJ)": -24.7, "PBE0-D3(BJ)": -32.0, "r²SCAN-D4": -42.6, "range": "17.9 kJ/mol, 57% of their mean size", "signs": "agree"}, "entropy_at_298_K_J_mol_K": -140.0, "parting": ["Ir–C 2.28 Å, order 0.41; summed over that group's 5 donor atoms, 0.84", "H–Cl 4.97 Å, order 0.00"], "forming": ["Ir–Cl 2.33 Å, order 0.72", "H–C 1.10 Å, order 0.92"], "charge_on_the_first_reactants_atoms_e": 0.24}, {"what": "the reactants' complex", "enthalpy_over_the_free_reactants_at_298_K_kJ_mol": {"ωB97M-V": -27.6, "PW6B95-D3(BJ)": -27.6, "PBE0-D3(BJ)": -32.3, "r²SCAN-D4": -31.9, "range": "4.7 kJ/mol, 16% of their mean size", "signs": "agree"}, "entropy_at_298_K_J_mol_K": -135.7, "parting": ["Ir–C 2.24 Å, order 0.39; summed over that group's 5 donor atoms, 1.79", "H–Cl 1.31 Å, order 0.86"], "forming": ["Ir–Cl 3.72 Å, order 0.05", "H–C 2.97 Å, order 0.00"], "charge_on_the_first_reactants_atoms_e": 0.09}]}], "rates": {"°C": [100, 200, 300, 400], "log10_rate_constant_cm3_per_molecule_and_s": {"ωB97M-V": [-31.0, -27.4, -25.0, -23.2], "PW6B95-D3(BJ)": [-29.9, -26.5, -24.2, -22.6], "PBE0-D3(BJ)": [-28.9, -25.7, -23.5, -22.0], "r²SCAN-D4": [-27.4, -24.5, -22.6, -21.2], "range": [3.6, 2.9, 2.4, 2.0]}, "ωB97M-V_log10_chance_per_collision": [-21.6, -18.0, -15.6, -14.0], "ωB97M-V_limited_at_300_°C_by": "a saddle", "ωB97M-V_tunnelling_factor_at_the_highest_saddle": [1.9, 1.5, 1.3, 1.2]}, "doubts": ["Some of these results are doubtful; see the notes after them."], "notes_on_the_results": {"doubts": ["DFT didn't confirm the potential's lowest saddle for a stage of the singlet path, so the one given is from its next, which was up to 39 kJ/mol higher."]}, "run_times": ["search over shapes, conformers and spins, with the learned potential OrbMol-v2, 4 runs (2 to 21 atoms): 10 to 194 s each on 4 vCPUs (AMD EPYC).", "ωB97X-D3(BJ) relaxations and vibrations, and single points in four functionals, in PySCF (21 atoms): 3,504 s on 8 vCPUs (AMD EPYC).", "ωB97X-D3(BJ) relaxations and vibrations, and single points in four functionals, in PySCF, 2 runs (2 to 17 atoms): 8 to 633 s each on 4 vCPUs (AMD EPYC).", "ωB97X-D3(BJ) relaxations and vibrations, and single points in four functionals, in PySCF (6 atoms): 1,696 s on 16 vCPUs (AMD EPYC).", "search for a reaction's path, with the learned potential OrbMol-v2, 2 runs (23 atoms): 657 to 699 s each on 16 vCPUs (Intel Xeon).", "ωB97X-D3(BJ) saddle search and vibrations, and single points in four functionals, in PySCF (23 atoms): 10,712 s on 16 vCPUs (AMD EPYC).", "ωB97X-D3(BJ) descents from a saddle, in PySCF (23 atoms): 2,557 s on 16 vCPUs (AMD EPYC).", "ωB97X-D3(BJ) relaxation of a complex, its vibrations, and single points in four functionals, in PySCF, 2 runs (23 atoms): 2,542 to 2,843 s each on 16 vCPUs (AMD EPYC)."]}